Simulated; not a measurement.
{"property": "energy of slip along a plane", "host": "TiGe2", "host_structure": "C54", "slip": "slip by 1/2[0 1 -1] on (0 1 1)", "series": ["The slip by 1/2[0 1 -1] on (0 1 1) in C54 crystals", "Slip in C54 TiGe2"], "definition": "It's the generalised stacking-fault energy: the excess over the perfect crystal, for each unit of area, as the crystal above a plane slips on that below. Its highest value is the unstable fault energy, and isn't a dislocation's Peierls barrier. On the straight path the atoms and the cell relax only along the normal. On the free path they also relax sideways, at right angles to the vector. No atom relaxes along the vector, and the plane keeps its smallest cell, so a lower route may exist. This slip was chosen for its wide gap and short vector, and needn't be one that the crystal uses. Where the plane has unlike gaps between its layers of atoms, the curve is for one of them, which the structure shows.", "method": "r²SCAN in our DFT code, with plane waves and PAW, in a leaning periodic cell of 60 atoms with no vacuum, and one slip plane in its 22 Å. The learned potential PET-MAD mapped 187 shifts, up to 1.8 Å to either side of the straight path. Its lowest route gave the free path's starts. The plane waves faded out smoothly about a cutoff of 360 eV, with Gaussian smearing of 0.2 eV, and energies are taken to zero width. It was relaxed on 7×4×2 k-points, and its energy is on 11×7×2. Our DFT code's search for lower electronic states ran on each final structure, on the coarser mesh, and included magnetic ones. PBEsol, RPBE and LDA repeated the highest points as single points on r²SCAN's structures, at 330, 330 and 330 eV. The structures were scaled by 0.994 for PBEsol, 1.016 for RPBE and 0.985 for LDA, which brings the pure host to that functional's own volume. As one of a random few per cent, r²SCAN's single points were repeated in VASP 6.6.1, at 520 eV and from our DFT code's moments, on the coarser mesh and with our DFT code's change to the finer one added. There is no spin–orbit coupling, and no vibration or temperature. Neighbours are listed out to 3.20 Å, or to 1.22 times the nearest one's distance if that is more.", "known_errors": "The energy of slip hasn't been checked against measurements. Cells half as long again moved six curves' tops by 0.3% on average. A search on a wider grid, with about four times the points, found no lower unbroken path for any of 20 curves drawn at random.", "geometry_r2SCAN": {"vector_in_the_printed_cells_ang": [-5.046, 0.0, 0.0], "its_length_ang": 5.046, "gap_between_the_atomic_planes_ang": 2.181}, "straight_path": {"highest_energy_mJ_per_m2": {"r2SCAN": 1361, "PBEsol": 1430, "RPBE": 1163, "LDA": 1493, "r2SCAN in VASP": 1357}, "agreement": "The methods agree on the sign. They span 330, or 24% of their mean size.", "its_share_of_the_vector": 0.31, "steepest_slope_r2SCAN_GPa": 14.12, "curve_r2SCAN": {"share_of_the_vector": [0.062, 0.125, 0.188, 0.25, 0.312, 0.375, 0.438, 0.5, 0.562, 0.625, 0.688, 0.75, 0.812, 0.875, 0.938], "energy_mJ_per_m2": [172, 570, 998, 1296, 1361, 1204, 961, 777, 777, 963, 1179, 1238, 989, 568, 175], "restoring_stress_GPa": [10.06, 13.85, 12.04, 5.85, -1.91, -7.17, -7.52, -3.53, 3.86, 7.28, 5.36, -2.86, -11.6, -13.76, -10.1], "expansion_along_the_normal_ang": [0.06, 0.16, 0.26, 0.34, 0.34, 0.26, 0.15, 0.02, 0.02, 0.09, 0.17, 0.2, 0.15, 0.07, 0.01], "shortest_distance_across_the_plane_ang": ["Ge–Ge 2.55", "Ge–Ge 2.55", "Ge–Ge 2.58", "Ge–Ge 2.61", "Ge–Ge 2.61", "Ge–Ge 2.58", "Ge–Ge 2.57", "Ti–Ge 2.62", "Ge–Ge 2.75", "Ge–Ge 2.70", "Ge–Ge 2.71", "Ge–Ge 2.72", "Ge–Ge 2.71", "Ge–Ge 2.71", "Ge–Ge 2.76"]}, "at_the_highest_point_r2SCAN": {"on_the_coarser_mesh_mJ_per_m2": 1347, "nearest_inequivalent_atoms": [{"element": "Ti", "height_ang": -1.35, "neighbours_ang": "1 Ge at 2.595, 2 Ge at 2.621, 1 Ge at 2.630, 1 Ge at 2.841, 2 Ge at 2.864, 1 Ge at 2.882", "bader_charge_e": 1.27}, {"element": "Ge", "height_ang": -1.28, "neighbours_ang": "1 Ge at 2.607, 1 Ge at 2.620, 2 Ti at 2.621, 1 Ti at 2.863, 1 Ti at 2.887, 1 Ge at 2.898, 1 Ge at 2.918", "bader_charge_e": -0.63}, {"element": "Ge", "height_ang": 1.17, "neighbours_ang": "2 Ge at 2.630, 2 Ti at 2.631, 1 Ti at 2.864, 1 Ge at 2.898, 1 Ge at 2.905, 1 Ti at 2.915", "bader_charge_e": -0.62}, {"element": "Ge", "height_ang": 1.2, "neighbours_ang": "1 Ge at 2.607, 1 Ge at 2.620, 2 Ti at 2.621, 1 Ti at 2.863, 1 Ti at 2.887, 1 Ge at 2.898, 1 Ge at 2.918", "bader_charge_e": -0.63}, {"element": "Ti", "height_ang": 1.28, "neighbours_ang": "1 Ge at 2.595, 2 Ge at 2.621, 1 Ge at 2.630, 1 Ge at 2.841, 2 Ge at 2.864, 1 Ge at 2.882", "bader_charge_e": 1.27}, {"element": "Ti", "height_ang": 3.36, "neighbours_ang": "2 Ge at 2.620, 1 Ge at 2.632, 1 Ge at 2.642, 2 Ge at 2.862, 1 Ge at 2.887, 1 Ge at 2.915, 1 Ge at 2.924, 1 Ge at 2.938", "bader_charge_e": 1.27}], "cell_ang": [[5.046, 0.0, 0.0], [0.0, 8.622, 0.0], [1.011, 0.0, 22.158]], "atoms_ang": ["Ti 3.791 4.311 0.965", "Ti 1.268 2.155 0.965", "Ge 3.791 7.173 0.976", "Ge 3.791 1.449 0.969", "Ge 1.268 7.915 0.976", "Ge 1.268 5.017 0.969", "Ti 2.536 0.000 3.157", "Ti 5.059 6.466 3.157", "Ge 2.536 2.862 3.146", "Ge 2.536 5.760 3.162", "Ge 5.059 3.605 3.146", "Ge 5.059 0.706 3.162", "Ti 1.281 4.311 5.314", "Ti 3.804 2.155 5.314", "Ge 1.281 7.173 5.352", "Ge 1.281 1.449 5.334", "Ge 3.804 7.915 5.352", "Ge 3.804 5.017 5.334", "Ti 5.073 0.000 7.560", "Ti 2.549 6.466 7.560", "Ge 5.073 2.862 7.495", "Ge 5.073 5.760 7.549", "Ge 2.549 3.605 7.495", "Ge 2.549 0.706 7.549", "Ti 3.817 4.311 9.646", "Ti 1.294 2.155 9.646", "Ge 3.817 7.173 9.756", "Ge 3.817 1.449 9.718", "Ge 1.294 7.915 9.756", "Ge 1.294 5.017 9.718", "Ti 0.985 0.000 12.270", "Ti 3.509 6.466 12.270", "Ge 0.985 2.862 12.161", "Ge 0.985 5.760 12.198", "Ge 3.509 3.605 12.161", "Ge 3.509 0.706 12.198", "Ti 4.777 4.311 14.357", "Ti 2.253 2.155 14.357", "Ge 4.777 7.173 14.422", "Ge 4.777 1.449 14.368", "Ge 2.253 7.915 14.422", "Ge 2.253 5.017 14.368", "Ti 3.522 0.000 16.602", "Ti 0.998 6.466 16.602", "Ge 3.522 2.862 16.565", "Ge 3.522 5.760 16.583", "Ge 0.998 3.605 16.565", "Ge 0.998 0.706 16.583", "Ti 2.266 4.311 18.759", "Ti 4.790 2.155 18.759", "Ge 2.266 7.173 18.771", "Ge 2.266 1.449 18.755", "Ge 4.790 7.915 18.771", "Ge 4.790 5.017 18.755", "Ti 1.011 0.000 20.952", "Ti 3.535 6.466 20.952", "Ge 1.011 2.862 20.941", "Ge 1.011 5.760 20.948", "Ge 3.535 3.605 20.941", "Ge 3.535 0.706 20.948"]}}, "free_path": {"highest_energy_mJ_per_m2": {"r2SCAN": 1279, "PBEsol": 1350, "RPBE": 1084, "LDA": 1401, "r2SCAN in VASP": 1277}, "agreement": "The methods agree on the sign. They span 317, or 25% of their mean size.", "its_share_of_the_vector": 0.31, "curve_r2SCAN": {"share_of_the_vector": [0.062, 0.125, 0.188, 0.25, 0.312, 0.375, 0.438, 0.5, 0.562, 0.625, 0.688, 0.75, 0.812, 0.875, 0.938], "energy_mJ_per_m2": [158, 525, 923, 1197, 1279, 1148, 923, 746, 747, 942, 1166, 1227, 980, 558, 168], "restoring_stress_GPa": [9.21, 12.78, 11.07, 5.61, -0.92, -6.36, -7.04, -3.58, 4.03, 7.66, 5.44, -2.82, -11.51, -13.84, -9.8], "expansion_along_the_normal_ang": [0.06, 0.16, 0.27, 0.36, 0.36, 0.29, 0.17, 0.01, 0.02, 0.11, 0.19, 0.21, 0.15, 0.07, 0.01], "move_to_the_side_ang": [0.0, 0.0, 0.0, 0.0, 0.0, 0.0, 0.0, 0.0, 0.0, 0.0, 0.0, 0.0, 0.0, 0.0, 0.0], "shortest_distance_across_the_plane_ang": ["Ti–Ge 2.56", "Ge–Ti 2.56", "Ge–Ti 2.59", "Ge–Ge 2.63", "Ge–Ti 2.62", "Ge–Ti 2.59", "Ti–Ge 2.57", "Ti–Ge 2.60", "Ti–Ge 2.74", "Ge–Ge 2.69", "Ge–Ge 2.68", "Ge–Ge 2.71", "Ge–Ti 2.70", "Ti–Ge 2.70", "Ti–Ge 2.76"]}, "at_the_highest_point_r2SCAN": {"on_the_coarser_mesh_mJ_per_m2": 1262, "nearest_inequivalent_atoms": [{"element": "Ge", "height_ang": -1.27, "neighbours_ang": "2 Ti at 2.599, 1 Ge at 2.631, 1 Ge at 2.663, 1 Ti at 2.730, 1 Ge at 2.905, 1 Ti at 2.972, 1 Ge at 3.119", "bader_charge_e": -0.64}, {"element": "Ge", "height_ang": -1.26, "neighbours_ang": "1 Ti at 2.604, 1 Ti at 2.620, 2 Ge at 2.698, 1 Ti at 2.778, 1 Ge at 2.828, 1 Ti at 2.966, 1 Ge at 3.119", "bader_charge_e": -0.62}, {"element": "Ge", "height_ang": 1.14, "neighbours_ang": "1 Ti at 2.604, 1 Ti at 2.620, 2 Ge at 2.698, 1 Ti at 2.779, 1 Ge at 2.828, 1 Ti at 2.965, 1 Ge at 3.118", "bader_charge_e": -0.62}, {"element": "Ge", "height_ang": 1.15, "neighbours_ang": "2 Ti at 2.600, 1 Ge at 2.631, 1 Ge at 2.662, 1 Ti at 2.731, 1 Ge at 2.905, 1 Ti at 2.970, 1 Ge at 3.118", "bader_charge_e": -0.64}, {"element": "Ge", "height_ang": 1.15, "neighbours_ang": "1 Ti at 2.603, 1 Ti at 2.620, 2 Ge at 2.698, 1 Ti at 2.780, 1 Ge at 2.827, 1 Ti at 2.964, 1 Ge at 3.118", "bader_charge_e": -0.62}, {"element": "Ge", "height_ang": 1.15, "neighbours_ang": "2 Ti at 2.599, 1 Ge at 2.633, 1 Ge at 2.662, 1 Ti at 2.729, 1 Ge at 2.903, 1 Ti at 2.970, 1 Ge at 3.118", "bader_charge_e": -0.64}], "cell_ang": [[5.046, 0.0, 0.0], [0.0, 8.622, 0.0], [1.011, 0.005, 22.177]], "atoms_ang": ["Ti 3.791 4.308 0.959", "Ti 1.268 2.154 0.959", "Ge 3.791 7.167 0.971", "Ge 3.791 1.447 0.965", "Ge 1.268 7.917 0.971", "Ge 1.268 5.015 0.965", "Ti 2.536 -0.006 3.155", "Ti 5.059 6.468 3.154", "Ge 2.536 2.856 3.139", "Ge 2.536 5.763 3.160", "Ge 5.059 3.606 3.139", "Ge 5.059 0.699 3.160", "Ti 1.281 4.300 5.305", "Ti 3.804 2.163 5.305", "Ge 1.281 7.157 5.353", "Ge 1.281 1.439 5.334", "Ge 3.804 7.926 5.353", "Ge 3.804 5.024 5.334", "Ti 5.073 -0.010 7.563", "Ti 2.549 6.472 7.563", "Ge 5.073 2.856 7.473", "Ge 5.073 5.774 7.578", "Ge 2.549 3.607 7.473", "Ge 2.549 0.687 7.577", "Ti 3.817 4.288 9.631", "Ti 1.294 2.174 9.631", "Ge 3.817 7.065 9.757", "Ge 3.817 1.561 9.747", "Ge 1.294 8.020 9.759", "Ge 1.294 4.901 9.751", "Ti 0.985 -0.018 12.295", "Ti 3.509 6.490 12.294", "Ge 0.985 2.758 12.167", "Ge 0.985 5.876 12.176", "Ge 3.509 3.713 12.168", "Ge 3.509 0.595 12.177", "Ti 4.777 4.306 14.363", "Ti 2.253 2.166 14.362", "Ge 4.777 7.172 14.452", "Ge 4.777 1.469 14.348", "Ge 2.253 7.922 14.452", "Ge 2.253 5.004 14.348", "Ti 3.522 -0.006 16.620", "Ti 0.998 6.478 16.620", "Ge 3.522 2.852 16.572", "Ge 3.522 5.754 16.591", "Ge 0.998 3.621 16.572", "Ge 0.998 0.718 16.591", "Ti 2.266 4.310 18.771", "Ti 4.790 2.162 18.771", "Ge 2.266 7.172 18.786", "Ge 2.266 1.458 18.766", "Ge 4.790 7.922 18.786", "Ge 4.790 5.015 18.766", "Ti 1.011 0.002 20.966", "Ti 3.535 6.470 20.966", "Ge 1.011 2.861 20.954", "Ge 1.011 5.763 20.960", "Ge 3.535 3.611 20.954", "Ge 3.535 0.709 20.960"]}}, "perfect_crystal_r2SCAN": {"space_group": "Fddd (70)", "unstrained_cell_to_which_the_indices_refer": {"a_ang": 8.622, "b_ang": 5.033, "c_ang": 8.748, "alpha": 90.0, "beta": 90.0, "gamma": 90.0}, "bulk_modulus_at_fixed_shape_and_sites_GPa": 125, "atoms": [{"element": "Ti", "neighbours_ang": "4 Ge at 2.620, 2 Ge at 2.862, 4 Ge at 2.904", "bader_charge_e": 1.26}, {"element": "Ge", "neighbours_ang": "2 Ti at 2.620, 2 Ge at 2.630, 1 Ti at 2.862, 2 Ge at 2.886, 1 Ge at 2.898, 2 Ti at 2.904", "bader_charge_e": -0.63}]}, "run_times": ["r²SCAN relaxation of the perfect crystal, in our DFT code (6 atoms): 75 s on 8 vCPUs (AMD EPYC).", "a search of paths of slip on the learned potential PET-MAD (36 atoms): 68 s on 16 vCPUs (AMD EPYC).", "r²SCAN single points of the perfect crystal, in our DFT code (60 atoms): 325 s on 8 vCPUs (AMD EPYC).", "r²SCAN relaxations and single points along a slip, in our DFT code, 30 runs (60 atoms): 339 to 1,073 s each on 16 vCPUs (AMD EPYC, AMD EPYC 9755, Intel Xeon, Intel Xeon 6975P-C, Intel Xeon Platinum 8259CL, Intel Xeon Platinum 8488C).", "PBEsol search for the perfect crystal's volume, in our DFT code (6 atoms): 48 s on 8 vCPUs (AMD EPYC 9755).", "PBEsol single points on r²SCAN's structures, in our DFT code (60 atoms): 342 s on 16 vCPUs (AMD EPYC).", "RPBE search for the perfect crystal's volume, in our DFT code (6 atoms): 52 s on 8 vCPUs (Intel Xeon).", "RPBE single points on r²SCAN's structures, in our DFT code (60 atoms): 487 s on 16 vCPUs (AMD EPYC 9755).", "LDA search for the perfect crystal's volume, in our DFT code (6 atoms): 84 s on 8 vCPUs (Intel Xeon).", "LDA single points on r²SCAN's structures, in our DFT code (60 atoms): 448 s on 16 vCPUs (Intel Xeon)."]}